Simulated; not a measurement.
{"material": "amorphous La₅₁Si₄₁Ti₈ oxynitride with 27% N", "family": "silicate, aluminate and oxynitride glasses", "design": {"Al": 0, "Mg": 0, "Sr": 0, "La": 51, "Y": 0, "Sc": 0, "Ta": 0, "Ti": 8, "nitrogen": 27}, "nominal_atomic_percent": {"La": 20.1, "Si": 16.16, "Ti": 3.15, "O": 44.23, "N": 16.36}, "method": "One small cell of this glass, which a learned potential quenched from the melt. r²SCAN in the DFT code relaxed the atoms without spin, in a cell whose volume the potential had set, and HSE06 was run on the result. A gap lies between a cell's highest filled and lowest empty levels at Γ, so tail and defect states count. The formation energy is from the elements' crystals and O₂ and N₂ molecules, with no correction. The quench is many orders of magnitude faster than any real melt's, and the glass has no hydrogen or pores, so a deposited film may be denser or lighter. This composition may crystallise, unmix or lose nitrogen when it is really melted.", "check_against_measurements": "None of these values has been checked against measurements.", "atoms_in_the_cell": {"La": 17, "N": 13, "O": 36, "Si": 13, "Ti": 2}, "shows_crystalline_order": false, "formation_energy_ev_per_atom": -2.867, "r2scan_gap_ev": 3.339, "hse06_gap_ev": 4.411, "relaxation": {"converged": true, "steps": 9, "energy_change_ev": -0.235, "largest_force_left_ev_per_angstrom": 0.046}, "structure_from_the_learned_potential": {"cubic_cell_side_angstrom": 10.639, "positions_angstrom": {"La": [[8.127, 7.884, 0.934], [2.856, 4.497, 8.266], [3.447, 0.249, 9.214], [0.179, 2.007, 7.74], [5.493, 0.957, 2.483], [2.149, 2.659, 1.616], [8.404, 4.233, 5.887], [1.789, 9.657, 2.492], [0.947, 5.964, 2.843], [9.379, 9.082, 7.878], [4.082, 6.935, 0.137], [7.775, 1.392, 9.816], [3.733, 7.554, 5.981], [8.149, 3.983, 1.946], [3.353, 1.236, 5.527], [5.02, 4.867, 3.872], [8.897, 0.055, 3.404]], "N": [[0.038, 8.502, 9.823], [2.079, 5.624, 5.903], [10.602, 5.177, 7.727], [6.314, 3.437, 9.827], [9.008, 3.743, 9.592], [1.052, 2.935, 5.231], [1.797, 7.462, 1.222], [5.895, 0.201, 7.998], [6.471, 8.032, 7.344], [10.031, 6.077, 5.132], [9.902, 0.407, 9.243], [7.879, 10.032, 5.907], [2.575, 4.367, 3.308]], "O": [[5.535, 3.52, 1.859], [3.803, 4.39, 10.627], [2.775, 9.556, 7.243], [3.276, 1.278, 3.118], [2.583, 1.867, 7.803], [0.497, 1.178, 3.117], [1.064, 3.592, 9.622], [5.635, 5.862, 6.032], [7.485, 9.245, 9.565], [10.578, 3.667, 2.646], [9.861, 9.945, 1.264], [4.128, 7.081, 3.752], [3.69, 3.557, 5.634], [4.709, 6.174, 8.424], [2.143, 9.299, 4.853], [5.503, 8.919, 4.939], [4.35, 1.823, 0.314], [0.318, 10.453, 6.567], [7.732, 7.494, 4.908], [8.05, 2.129, 7.155], [7.538, 5.733, 0.081], [8.99, 6.459, 2.696], [5.934, 7.14, 1.728], [7.294, 5.393, 8.063], [7.28, 4.405, 3.973], [9.15, 2.327, 4.424], [10.001, 8.562, 3.825], [4.821, 8.858, 9.499], [2.169, 6.628, 9.336], [0.775, 7.837, 6.72], [4.219, 9.453, 2.107], [6.96, 9.475, 2.608], [7.694, 1.612, 1.601], [1.551, 0.09, 0.21], [10.581, 5.87, 10.531], [5.715, 1.384, 5.053]], "Si": [[1.431, 9.332, 6.319], [6.045, 6.327, 7.52], [7.521, 4.593, 9.55], [5.052, 3.356, 0.279], [0.046, 2.559, 3.91], [0.515, 6.129, 6.419], [2.27, 4.133, 4.986], [6.911, 8.666, 5.735], [9.181, 7.191, 4.177], [0.028, 10.109, 10.463], [6.135, 9.255, 8.606], [1.001, 7.2, 10.355], [10.445, 4.66, 9.368]], "Ti": [[6.846, 0.899, 6.468], [5.354, 8.357, 2.979]]}}, "structure_relaxed_by_dft": {"cubic_cell_side_angstrom": 10.639, "positions_angstrom": {"La": [[8.17, 7.877, 0.98], [2.816, 4.467, 8.256], [3.431, 0.235, 9.22], [0.124, 1.996, 7.72], [5.517, 0.961, 2.491], [2.173, 2.76, 1.592], [8.288, 4.246, 5.906], [1.852, 9.724, 2.47], [1.028, 6.063, 2.996], [9.375, 9.053, 7.89], [4.072, 6.939, 0.138], [7.723, 1.398, 9.795], [3.722, 7.575, 6.001], [8.219, 3.952, 1.982], [3.317, 1.277, 5.529], [5.033, 4.958, 3.783], [8.923, 0.065, 3.373]], "N": [[0.037, 8.477, 9.834], [2.026, 5.676, 5.755], [0.126, 5.151, 7.76], [6.354, 3.488, 9.854], [9.024, 3.773, 9.555], [1.123, 2.915, 5.22], [1.825, 7.465, 1.24], [5.902, 0.2, 8.001], [6.421, 8.028, 7.312], [9.919, 6.094, 5.234], [9.886, 0.392, 9.249], [7.836, 10.039, 5.889], [2.656, 4.368, 3.282]], "O": [[5.53, 3.514, 1.864], [3.784, 4.34, 0.024], [2.735, 9.629, 7.202], [3.264, 1.206, 3.064], [2.561, 1.9, 7.844], [0.492, 1.177, 3.119], [1.067, 3.569, 9.677], [5.711, 5.795, 6.013], [7.463, 9.203, 9.564], [0.02, 3.692, 2.667], [9.875, 9.932, 1.271], [4.026, 7.129, 3.775], [3.697, 3.608, 5.685], [4.715, 6.144, 8.399], [2.087, 9.256, 4.826], [5.453, 8.932, 4.926], [4.454, 1.791, 0.27], [0.27, 10.45, 6.53], [7.646, 7.516, 4.831], [8.039, 2.09, 7.147], [7.586, 5.798, 0.059], [9.017, 6.432, 2.725], [5.892, 7.011, 1.871], [7.327, 5.434, 8.066], [7.268, 4.373, 3.964], [9.18, 2.362, 4.411], [9.966, 8.546, 3.849], [4.81, 8.854, 9.488], [2.187, 6.633, 9.362], [0.776, 7.845, 6.744], [4.243, 9.382, 2.015], [6.937, 9.447, 2.602], [7.715, 1.603, 1.616], [1.551, 0.069, 0.198], [10.604, 5.858, 10.547], [5.673, 1.361, 5.044]], "Si": [[1.397, 9.338, 6.294], [6.047, 6.31, 7.503], [7.553, 4.639, 9.556], [5.076, 3.353, 0.281], [0.08, 2.565, 3.92], [0.504, 6.139, 6.424], [2.304, 4.141, 4.965], [6.867, 8.675, 5.705], [9.136, 7.189, 4.198], [0.022, 10.093, 10.46], [6.125, 9.24, 8.599], [1.009, 7.185, 10.389], [10.476, 4.653, 9.389]], "Ti": [[6.826, 0.876, 6.459], [5.345, 8.34, 2.976]]}}, "run_times": ["a learned potential's quench at 7 K/ps in LAMMPS, 4 melts to a run, 4 runs (398 to 401 atoms): 3,267 to 4,232 s each on 4 vCPUs (AMD EPYC).", "a learned potential's quench of 6 small cells in LAMMPS (81 atoms): 221 s on 4 vCPUs (AMD EPYC).", "r²SCAN relaxation, 6 runs (79 to 81 atoms): 62 to 182 s each on 16 vCPUs (Intel Xeon).", "r²SCAN single point, 6 runs (79 to 81 atoms): 11 to 21 s each on 16 vCPUs (Intel Xeon).", "HSE06 single point, 6 runs (79 to 81 atoms): 24 to 40 s each on 16 vCPUs (AMD EPYC, Intel Xeon)."]}